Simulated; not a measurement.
{"film": "amorphous Ga–Zn oxide (Ga:Zn = 5:1)", "defect": "one Cl in place of an O", "series": "Cl atoms in place of O in amorphous Ga–Zn oxide (Ga:Zn = 5:1), from site to site", "method": "Plane-wave PAW DFT in our DFT code, at the one k-point (¼, ¼, ¼) and at the film's own fixed lattice. r²SCAN found the structures, with the middle of a smooth cutoff at 330 eV in the searches and then at 540 eV. HSE06, DD-PBE0 and HISS are single points at those structures, at 510 eV. DD-PBE0 has 1/ε∞ = 0.309 of exact exchange, by the film's calculated ε∞, and HISS is a double range-separated hybrid. An even number of electrons was relaxed without spin, and then tested for a lower magnetic state in r²SCAN, but not in the hybrids. \"HSE06, relaxed\" is no single point, but has each structure converged again in HSE06. At each charge DFT relaxed starting structures about the site. Where a first round of those gave a form of the wanted sort, with an even number of electrons, a learned potential proposed more. The lowest form of that sort was taken, which needn't be the lowest in the cell. Where hops were searched, it then settled, step by step, into any lower minimum that it reaches with its charge kept, either over less than 0.2 eV or, if that minimum is no hop away, by a way no higher than its lowest hop. The film wasn't annealed about it. At +1 it's the ion Cl⁻ at the chosen O's site, or within 2.5 Å of it. At −1, r²SCAN searched for a form that traps two further electrons on metals, of which one lies within 4.2 Å of that site or of the ion. Where there is none, or the level (+1/−1) lies over the conduction edge, it's a shallow donor as far as this search shows, and any such trap is at most metastable. Its starts had the ion at or beside its site, so that form and level are for an ion that has had no time to diffuse away. Parting into a neutral vacancy and a distant ion is often lower, and is estimated apart, where both were calculated. That adds the vacancy's formation energy to that of the added ion that is its cell's lowest in r²SCAN, with no interaction or barrier. Charge 0 wasn't searched, since all three traps of one electron that we tested gave it to the band in a larger cell. A hop moves the defect by over 1.5 Å, or changes which anions are bonded to each other. It keeps its charge all the way, and in r²SCAN has a barrier back of at least 0.15 eV. Ways on which the charge leaves for a band weren't aimed at, and don't count. A move of under 2.5 Å counts only if the ion both loses a metal and gains one. Changing places with an O was hardly searched. A hop may only cross the void that it's in, and leaving that can take several times as much, so the lowest doesn't show how mobile it is. Its hops were aimed at places between the film's atoms. Most leave its own site vacant, though an O may move in. Those by way of a second vacancy, which may be far lower, weren't searched. A hop's barrier is r²SCAN's highest saddle over the start, with no zero-point energy or correction for images. Where it has several, those within 0.1 eV of that one were tested too, and some lower ones, as where its prefactor is large. Its rate adds the waiting time over any of them that lengthens the wait by a quarter or more in some method. An untested one may still be the slowest. A rate is along that one way, and counts no time in any minimum but the start. A hop's end may fall further. A single hop may be undone, so these aren't the activation energies of diffusion. Climbing-image nudged elastic bands (NEBs) ran towards the likeliest neighbouring minima. A saddle was sought at each hump, and any that converged was relaxed down both sides, until saddles, or NEBs with no hump, joined the two ends, or a few rounds had run. The lowest hops found are given, with each sort of end in turn. Rates are from harmonic transition-state theory with quantum modes and no thermal expansion, times Skodje and Truhlar's tunnelling factor for a parabolic barrier. A prefactor is one saddle's rate divided by exp(−barrier/kT), so it includes the zero-point energy, which the barrier leaves out. Every method's rate has r²SCAN's prefactor, in which any other mode within 15 cm⁻¹ of zero counts as 15. The modes are the whole cell's, at the lower cutoff. Structures and charges are r²SCAN's. A way that was still unjoined after a few rounds of NEBs was dropped, unless those put it under every joined hop, in which case more were run. In, Ga and Zn count as bonded to O, F or N within 2.65, 2.35 and 2.5 Å, and to Cl within 0.35 more. Two anions are bonded within 2.1 Å, or 2.3 with Cl. A metal's count of O leaves out an added O₂. Its bond to O is broken or made if it passes that length by 0.15 Å on both sides.", "film's_making": "The film is modelled by 8 cubic, periodic and stoichiometric cells of 174 atoms, with no surface and no hydrogen of their own. A learned potential cooled each from a melt, at 10 K/ps from 1,900 to 700 K, at no pressure. r²SCAN relaxed the cells to zero pressure, though a cube keeps a shear stress of about 1 GPa, and aged them: it put a vacancy (neutral, and +2) or a proton at each O, or a hydride beside each metal atom, relaxed, undid that and relaxed again, and kept any form that was over 0.04 eV lower with no O–O or metal–metal bond. A wider search can still find lower ones. A sputtered or ALD film isn't made so, and its structure may differ.", "known_errors": "At 14 sites of seven such defects in two compositions, r²SCAN's search was repeated with about twice the starts and paths. Two, of F and Cl in an O's place, found lower starts and hadn't ended. Of the others' 14 lowest barriers, eight stayed within 0.05 eV, and six fell, by 3 to 23%, so a lower hop is often missed. Converged again in cells four times as large, in r²SCAN at the lower cutoff, 13 barriers moved by 0.06 eV (root mean square; 4% of their mean), and one of them by about 20%. Another, which moves 26 atoms, didn't converge there. At the same structures, 94 r²SCAN barriers, none of them O₂'s, differed in VASP by 0.05 eV (root mean square; 4% of their mean), and the oxide ion's by 9%. Against the RPA at the same structures, 131 barriers of F, Cl, N₂ and the oxide ion differed by 8% in r²SCAN, 4% in HSE06, 5% in DD-PBE0 and 14% in HISS (root mean squares, over their mean of 1.3 eV). These defects' prefactors weren't tested, and nor was the harmonic approximation.", "lab_check": "We know of no measured barrier or rate that is surely this defect's, so these values are unchecked.", "cell": {"atoms": "Ga60 Zn12 O102", "side_Å": 12.89, "film's_density_g/cm³": 5.2}, "site": "cell 2, site 108 (Ga3), an O that was chosen at random, apart from its cell's others", "charges": [{"charge": "+1", "start": {"it_is": "a chloride ion", "its_anions": [{"atom": "Cl", "its_metals_(and_how_many_O_each_has)": "Ga at 2.16 Å (3 O), Ga at 2.30 Å (3 O)", "Bader_charge_e": -0.55}]}, "search": "18 relaxations at neighbouring places, 6 NEBs and 4 saddles, some of which may be the same", "hops": [{"hop": "Cl moves to another place", "its_move_Å": 2.03, "its_metals": {"kept": "Ga", "lost": "Ga", "gained": "Ga"}, "from_its_site_at_the_start_and_the_end_Å": [0.5, 2.4], "an_O_ends_within_1_Å_of_where_it_was": true, "saddles_on_the_way": 3, "film's_change": {"furthest_move": "O by 2.48 Å", "move_over_0.5_Å": "6 O, 1 Cl, 1 Ga and 2 Zn", "bonds_broken": "5 Ga–O and 3 Zn–O", "bonds_made": "5 Ga–O and 2 Zn–O"}, "saddle": {"its_unstable_mode_moves_most": "O", "its_anions": [{"atom": "Cl", "its_metals_(and_how_many_O_each_has)": "Ga at 2.19 Å (3 O), Ga at 2.57 Å (4 O)", "Bader_charge_e": -0.56}], "moving_O's_metals": "Ga at 1.74 Å (3 O), Ga at 1.81 Å (4 O)", "atoms_within_3.5_Å_of_the_moving_O_xyz": "O 0.00 0.00 0.00; Ga 0.17 1.25 -1.21; Ga -0.90 -0.13 1.56; O 1.88 -1.97 -0.26; O -0.53 1.52 2.26; Cl -2.11 -1.29 -1.31; O -0.04 -1.57 2.32; O 0.36 2.82 -0.41; Ga 0.69 -2.66 0.97; Zn 3.00 -0.50 0.63; Ga 0.71 2.69 1.43; O 0.25 1.04 -2.95; O -2.53 -1.08 1.84; Ga 1.52 -2.32 -2.02; O 2.41 -0.25 2.45", "imaginary_wavenumber_cm⁻¹": 36}, "end": {"it_is": "a chloride ion", "its_anions": [{"atom": "Cl", "its_metals_(and_how_many_O_each_has)": "Ga at 2.36 Å (4 O), Ga at 2.56 Å (4 O)", "Bader_charge_e": -0.64}]}, "end_over_the_start_eV": {"r²SCAN": -0.06, "HSE06": -0.09, "DD-PBE0": -0.07, "HISS": -0.06, "HSE06, relaxed": -0.09}, "barrier_eV": {"r²SCAN": 0.86, "HSE06": 0.82, "DD-PBE0": 0.85, "HISS": 0.86, "HSE06, relaxed": 0.82}, "barrier's_range_across_methods": {"eV": 0.04, "percent_of_their_mean": 5}, "zero-point_change_eV": -0.02, "rates": {"100 °C": {"prefactor_THz": 21.0, "log10_of_the_rate_per_second": {"r²SCAN": 1.7, "HSE06": 2.3, "DD-PBE0": 1.8, "HISS": 1.7, "HSE06, relaxed": 2.2}, "range_in_decades": 0.6}, "250 °C": {"prefactor_THz": 22.0, "log10_of_the_rate_per_second": {"r²SCAN": 5.1, "HSE06": 5.5, "DD-PBE0": 5.1, "HISS": 5.0, "HSE06, relaxed": 5.4}, "range_in_decades": 0.4}, "400 °C": {"prefactor_THz": 22.0, "log10_of_the_rate_per_second": {"r²SCAN": 6.9, "HSE06": 7.2, "DD-PBE0": 7.0, "HISS": 6.9, "HSE06, relaxed": 7.2}, "range_in_decades": 0.3}}}], "barriers_of_the_other_hops_that_were_found,_in_r²SCAN_at_the_lower_cutoff_eV": [3.07]}], "note_on_the_runs": "A run of rough relaxations has up to four, with the time of all and the steps of the longest.", "run_times": ["rough r²SCAN relaxations of a search, in our DFT code, 5 runs (174 atoms): 459 to 1,666 s each on 4 vCPUs (AMD EPYC, Intel Xeon).", "rough r²SCAN bands, with their saddles and descents, in our DFT code, 6 runs (174 atoms): 412 to 1,815 s each on 4 vCPUs (AMD EPYC, AMD EPYC 9755, Intel Xeon).", "r²SCAN saddle search and single point, in our DFT code (174 atoms): 316 s on 8 vCPUs (Intel Xeon).", "single points in HSE06, DD-PBE0, HISS, with the search for lower states, in our DFT code, 2 runs (174 atoms): 39 s each on one H100.", "HSE06 saddle search and single point, in our DFT code (174 atoms): 26 s on one H100.", "r²SCAN relaxation and single point, in our DFT code (174 atoms): 160 s on 8 vCPUs (AMD EPYC).", "HSE06 relaxation and single point, in our DFT code (174 atoms): 24 s on one H100.", "the whole cell's rough r²SCAN force constants, by finite differences, in our DFT code, 2 runs (174 atoms): 172 to 176 s each on one H100."]}